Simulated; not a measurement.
{"series": "Pairs of C on a site of O with a defect between the sites in α-Al2O3, at the charge +1", "what_changes": "the partner", "about": "These values are gathered from the members' own records, and the series may have further members that aren't given here. A pair of members is compared in the methods that have both. The methods disagree on it if two put it in opposite orders, each by more than any stated margin, and it's otherwise too close to tell if one is within that margin. Signs are counted likewise. A percentage is null where the mean size is within the margin. Agreement between methods doesn't show that they're right.", "quantities": [{"quantity": "the relaxation volume with the Fermi level tied to the conduction band's edge, in Å³", "methods_and_checks": ["Plane-wave PAW DFT, from supercells' stresses, with each method on its own lattice. Against measurements, and as a share of their mean size, HSE06 missed the volumes of 12 dopants in Si, Ge, GaAs and diamond by 20% on average, the pressure shifts of 16 levels in Si, Ge, GaAs and InP by 19%, and the traceless dipoles of 6 defects in Si and diamond by 26%, with every clear sign right. Most of those levels' shifts are largely the band's own. No other host was checked, and so no oxide or nitride."], "members": [{"member": "an interstitial Cu", "HSE06": 23.2, "DD-r²SCAN": 22.8, "r²SCAN": 23.1}, {"member": "an interstitial H", "HSE06": 15.5, "DD-r²SCAN": 15.2, "r²SCAN": 15.4}], "agreement": {"margin": 0.7, "all methods": {"on_each_member's_sign": {"agree": 2, "disagree": 0}, "on_each_pair's_order": {"agree": 1, "disagree": 0}}, "DD-r²SCAN against HSE06": {"on_each_member's_sign": {"agree": 2, "disagree": 0}, "on_each_pair's_order": {"agree": 1, "disagree": 0}, "mean_difference": -0.35, "mean_absolute_difference_as_percent_of_the_mean_size": 1.8, "mean_absolute_difference_in_changes_between_members_as_percent_of_their_mean_size": 1.3}, "r²SCAN against HSE06": {"on_each_member's_sign": {"agree": 2, "disagree": 0}, "on_each_pair's_order": {"agree": 1, "disagree": 0}, "mean_difference": -0.1, "mean_absolute_difference_as_percent_of_the_mean_size": 0.5, "mean_absolute_difference_in_changes_between_members_as_percent_of_their_mean_size": 0.0}}}]}